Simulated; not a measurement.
{"formula": "Sc2V4Si5", "space_group": "Ibam", "property": "plasma frequency and Fermi velocity", "method": {"name": "r²SCAN", "program": "The DFT code and BoltzTraP2 26.3.1", "known_error": "In our tests on 28 metals, its plasma frequencies missed the measured ones by 13% in the median and were mostly too high, most of all in the magnets Fe and FeSn, at 1.7 and 2.6 times the measured."}, "notes": ["BoltzTraP2 interpolated the bands from 2002 irreducible k-points. The sums over the Fermi surface are at 300 K, without spin–orbit coupling. The plasma frequency is Drude's, unscreened. All electrons are taken to have one mean free path λ, which isn't calculated. Correlations that make electrons heavier are left out.", "These are the figures of the magnetic order that is given, and can change much with that order.", "The remaining notes are on the crystal's structure and ground state.", "r²SCAN can give a metal moments that are too large, or that the real one lacks, and can choose the wrong order."], "caution": "Some of these results are doubtful; see the notes after them.", "values": {"plasma_frequency_eV": 1.02, "rms_fermi_velocity_1e5_m_per_s": 1.84, "resistivity_times_mean_free_path_1e-16_ohm_m2": 95.8, "lowest_plasma_frequency_eV": 0.57, "highest_plasma_frequency_eV": 1.31, "resistivity_times_mean_free_path_along_best_axis_1e-16_ohm_m2": 61.7, "resistivity_times_mean_free_path_along_worst_axis_1e-16_ohm_m2": 240}, "structure": {"cell": {"a": 7.73, "b": 16.383, "c": 4.991}, "sites": [["Sc", "8j", 0.1194, 0.142, 0], ["V", "8g", 0, 0.3117, 0.25], ["V", "8j", 0.2447, 0.4384, 0], ["Si", "4a", 0, 0, 0.25], ["Si", "8j", 0.0799, 0.5637, 0], ["Si", "8j", 0.2053, 0.788, 0]], "relaxed_in": "r²SCAN", "starting_structure": "a guess, made by putting other elements into another crystal's structure, and relaxing or resizing it with learned potentials"}, "ground_state": {"method": "r²SCAN", "program": "dft", "energy_above_hull_meV_per_atom": 14, "magnetic_order": "antiferromagnetic"}, "notes_on_the_results": {"notes": ["The plasma frequency is 1.31 eV along c, 1.03 along a and 0.57 along b, with a root mean square of 1.02. On their own k-mesh, these sums have 0.17 states per eV and atom at the Fermi level.", "The resistivity times λ is 61.7 × 10⁻¹⁶ Ω m² along c, 91.2 along a and 240 along b, with a harmonic mean of 95.8.", "In this method it has few carriers, whose number rests on a slight overlap of the bands, so these figures are only rough."]}, "run_times": {"this_property": ["r²SCAN single point with band energies, 13 runs (22 atoms, 320 k-points, spin-polarised): from 89 s (bands at 51 k-points) to 3.4 min (bands at 320 k-points) on 16 vCPUs (AMD EPYC), summing to 36 min.", "BoltzTraP2, band interpolation and Boltzmann transport, 5 runs (22 atoms, 24 bands): from 7 s (51 irreducible k-points) to 38 s (2,002 irreducible k-points) on 4 vCPUs (AMD EPYC), summing to 68 s.", "Together these used 9.6 vCPU-hours."]}}